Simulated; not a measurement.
{"series": "Pairs of Al on a site of Hf with a defect on a site of O in polar orthorhombic HfO2, at the charge +1", "what_changes": "the partner", "about": "These values are gathered from the members' own records, and the series may have further members that aren't given here. A pair of members is compared in the methods that have both. The methods disagree on it if two put it in opposite orders, each by more than any stated margin, and it's otherwise too close to tell if one is within that margin. Signs are counted likewise. A percentage is null where the mean size is within the margin. Agreement between methods doesn't show that they're right.", "quantities": [{"quantity": "the relaxation volume with the Fermi level tied to the conduction band's edge, in Å³", "methods_and_checks": ["Plane-wave PAW DFT, from supercells' stresses, with each method on its own lattice. Against measurements, and as a share of their mean size, HSE06 missed the volumes of 12 dopants in Si, Ge, GaAs and diamond by 20% on average, the pressure shifts of 16 levels in Si, Ge, GaAs and InP by 19%, and the traceless dipoles of 6 defects in Si and diamond by 26%, with every clear sign right. Most of those levels' shifts are largely the band's own. No other host was checked, and so no oxide or nitride."], "members": [{"member": "N on a site of O", "HSE06": 2.9, "DD-r²SCAN": 3.1, "r²SCAN": 3.3}, {"member": "a vacancy of O", "HSE06": 1.2, "DD-r²SCAN": 1.1, "r²SCAN": 1.3}], "agreement": {"margin": 0.7, "all methods": {"on_each_member's_sign": {"agree": 2, "disagree": 0}, "on_each_pair's_order": {"agree": 1, "disagree": 0}}, "DD-r²SCAN against HSE06": {"on_each_member's_sign": {"agree": 2, "disagree": 0}, "on_each_pair's_order": {"agree": 1, "disagree": 0}, "mean_difference": 0.05, "mean_absolute_difference_as_percent_of_the_mean_size": 7.3, "mean_absolute_difference_in_changes_between_members_as_percent_of_their_mean_size": 17.6}, "r²SCAN against HSE06": {"on_each_member's_sign": {"agree": 2, "disagree": 0}, "on_each_pair's_order": {"agree": 1, "disagree": 0}, "mean_difference": 0.25, "mean_absolute_difference_as_percent_of_the_mean_size": 12.2, "mean_absolute_difference_in_changes_between_members_as_percent_of_their_mean_size": 17.6}}}]}